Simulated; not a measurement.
{"series": "O replaced by 2 X (7.3 per nm², or 5 for each (1×1) cell of the unreconstructed face), on a rearranged form of bare β-Ga₂O₃(010)", "what_changes": "the halogen X", "about": "These values are gathered from the members' own records, and the series may have further members that aren't given here. A pair of members is compared in the methods that have both. The methods disagree on it if two put it in opposite orders, each by more than any stated margin, and it's otherwise too close to tell if one is within that margin. Signs are counted likewise. A percentage is null where the mean size is within the margin. Agreement between methods doesn't show that they're right.", "quantities": [{"quantity": "the mean energy of O(surface) + 2 HX(g) → 2 X(surface) + H₂O(g), in eV", "methods_and_checks": ["r²SCAN+rVV10, on the lowest structures that a search on learned potentials and DFT's relaxations found. A mean or a change counts from the starting surface. RPBE, rev-vdW-DF2 and HSE06 are single points on the r²SCAN+rVV10 structures and lattice, and of those only rev-vdW-DF2 has dispersion. The cell keeps the untreated lattice, so a modified layer can be strained. Energies have no zero-point, thermal or spin–orbit terms, and none is a barrier. These values haven't been checked against measurements. The starting surface is a rearranged form, which a search with nothing added found below the surface as it was first made."], "members": [{"member": "F", "note": "Back bonds broken in the cell, besides those of the atoms that were exchanged: 10. Added atoms that lie beneath a neighbour: 0. Atoms other than H, N, O, S and halogens that lie over 1.2 Å from the starting places that they best match: 10 Ga (up to 4.7 Å). With so many moved, another matching of the atoms could give far fewer broken and new bonds. New bonds among the surface's own atoms: 14 Ga–O. These changes count from the rearranged start. Of the back bonds of the surface as it was first made it breaks fewer (5), so some may only undo that rearrangement.", "r²SCAN+rVV10": -2.09, "RPBE": -1.32, "rev-vdW-DF2": -1.67, "HSE06": -1.77}, {"member": "Cl", "note": "Back bonds broken in the cell, besides those of the atoms that were exchanged: 4. Added atoms that lie beneath a neighbour: 2. Atoms other than H, N, O, S and halogens that lie over 1.2 Å from the starting places that they best match: 3 Ga (up to 6.0 Å; 3 lifted by over 1.5 Å, and at most 4.0). New bonds among the surface's own atoms: 1 Ga–O. These changes count from the rearranged start. Of the back bonds of the surface as it was first made it breaks fewer (3), so some may only undo that rearrangement.", "r²SCAN+rVV10": -1.54, "RPBE": -0.92, "rev-vdW-DF2": -1.38, "HSE06": -1.32}], "agreement": {"margin": 0.03, "all methods": {"on_each_member's_sign": {"agree": 2, "disagree": 0}, "on_each_pair's_order": {"agree": 1, "disagree": 0}}, "RPBE against r²SCAN+rVV10": {"on_each_member's_sign": {"agree": 2, "disagree": 0}, "on_each_pair's_order": {"agree": 1, "disagree": 0}, "mean_difference": 0.695, "mean_absolute_difference_as_percent_of_the_mean_size": 38.3, "mean_absolute_difference_in_changes_between_members_as_percent_of_their_mean_size": 27.3}, "rev-vdW-DF2 against r²SCAN+rVV10": {"on_each_member's_sign": {"agree": 2, "disagree": 0}, "on_each_pair's_order": {"agree": 1, "disagree": 0}, "mean_difference": 0.29, "mean_absolute_difference_as_percent_of_the_mean_size": 16.0, "mean_absolute_difference_in_changes_between_members_as_percent_of_their_mean_size": 47.3}, "HSE06 against r²SCAN+rVV10": {"on_each_member's_sign": {"agree": 2, "disagree": 0}, "on_each_pair's_order": {"agree": 1, "disagree": 0}, "mean_difference": 0.27, "mean_absolute_difference_as_percent_of_the_mean_size": 14.9, "mean_absolute_difference_in_changes_between_members_as_percent_of_their_mean_size": 18.2}}}, {"quantity": "the rise of the vacuum level over the slab's inside, in eV", "methods_and_checks": ["r²SCAN+rVV10, on the lowest structures that a search on learned potentials and DFT's relaxations found. A mean or a change counts from the starting surface. RPBE, rev-vdW-DF2 and HSE06 are single points on the r²SCAN+rVV10 structures and lattice, and of those only rev-vdW-DF2 has dispersion. The cell keeps the untreated lattice, so a modified layer can be strained. Energies have no zero-point, thermal or spin–orbit terms, and none is a barrier. These values haven't been checked against measurements. The starting surface is a rearranged form, which a search with nothing added found below the surface as it was first made. A rebuilt layer's shift of levels depends on the structure that its search ended in, which all the methods share. In 76 such layers a second search moved it by a mean 22% (0.24 eV) in r²SCAN+rVV10, and by up to 2 eV, with a change of sign. It moved 78 plain overlayers' shifts by a mean 4%, and seven of those by 0.05 to 0.5 eV."], "members": [{"member": "F", "r²SCAN+rVV10": 0.72, "RPBE": 0.72, "rev-vdW-DF2": 0.71, "HSE06": 0.79}, {"member": "Cl", "r²SCAN+rVV10": 0.56, "RPBE": 0.61, "rev-vdW-DF2": 0.48, "HSE06": 0.61}], "agreement": {"margin": 0.03, "all methods": {"on_each_member's_sign": {"agree": 2, "disagree": 0}, "on_each_pair's_order": {"agree": 1, "disagree": 0}}, "RPBE against r²SCAN+rVV10": {"on_each_member's_sign": {"agree": 2, "disagree": 0}, "on_each_pair's_order": {"agree": 1, "disagree": 0}, "mean_difference": 0.025, "mean_absolute_difference_as_percent_of_the_mean_size": 3.9, "mean_absolute_difference_in_changes_between_members_as_percent_of_their_mean_size": 31.2}, "rev-vdW-DF2 against r²SCAN+rVV10": {"on_each_member's_sign": {"agree": 2, "disagree": 0}, "on_each_pair's_order": {"agree": 1, "disagree": 0}, "mean_difference": -0.045, "mean_absolute_difference_as_percent_of_the_mean_size": 7.0, "mean_absolute_difference_in_changes_between_members_as_percent_of_their_mean_size": 43.8}, "HSE06 against r²SCAN+rVV10": {"on_each_member's_sign": {"agree": 2, "disagree": 0}, "on_each_pair's_order": {"agree": 1, "disagree": 0}, "mean_difference": 0.06, "mean_absolute_difference_as_percent_of_the_mean_size": 9.4, "mean_absolute_difference_in_changes_between_members_as_percent_of_their_mean_size": 12.5}}}, {"quantity": "the energy to take off GaX₃(g), in eV", "methods_and_checks": ["r²SCAN+rVV10. Each value is one local removal from the lowest structure that a search found, with ligands from within 5 Å. What stays behind was only relaxed, so a value is an upper bound, and can jump by several eV between members with the atom that was within reach and how well its hole heals. All the methods share those structures, so their agreement doesn't make such a jump a trend in etching. None has been checked against a measurement. RPBE, rev-vdW-DF2 and HSE06 are single points on the r²SCAN+rVV10 structures and lattice, and of those only rev-vdW-DF2 has dispersion. The cell keeps the untreated lattice, so a modified layer can be strained. Energies have no zero-point, thermal or spin–orbit terms, and none is a barrier."], "members": [{"member": "F", "note": "Bonds cut: 1 Ga–O and 4 Ga–F. It had 3 of its 3 ligands, but by the net change it left 1 of those behind, and took 1 from other atoms.", "r²SCAN+rVV10": 3.83, "RPBE": 2.26, "rev-vdW-DF2": 3.16, "HSE06": 3.11}, {"member": "Cl", "note": "Bonds cut: 3 Ga–Cl. It had 3 of its 3 ligands, but by the net change it left 1 of those behind, and took 1 from other atoms.", "r²SCAN+rVV10": 1.12, "RPBE": 0.23, "rev-vdW-DF2": 0.93, "HSE06": 0.61}], "agreement": {"margin": 0.03, "all methods": {"on_each_member's_sign": {"agree": 2, "disagree": 0}, "on_each_pair's_order": {"agree": 1, "disagree": 0}}, "RPBE against r²SCAN+rVV10": {"on_each_member's_sign": {"agree": 2, "disagree": 0}, "on_each_pair's_order": {"agree": 1, "disagree": 0}, "mean_difference": -1.23, "mean_absolute_difference_as_percent_of_the_mean_size": 49.7, "mean_absolute_difference_in_changes_between_members_as_percent_of_their_mean_size": 25.1}, "rev-vdW-DF2 against r²SCAN+rVV10": {"on_each_member's_sign": {"agree": 2, "disagree": 0}, "on_each_pair's_order": {"agree": 1, "disagree": 0}, "mean_difference": -0.43, "mean_absolute_difference_as_percent_of_the_mean_size": 17.4, "mean_absolute_difference_in_changes_between_members_as_percent_of_their_mean_size": 17.7}, "HSE06 against r²SCAN+rVV10": {"on_each_member's_sign": {"agree": 2, "disagree": 0}, "on_each_pair's_order": {"agree": 1, "disagree": 0}, "mean_difference": -0.615, "mean_absolute_difference_as_percent_of_the_mean_size": 24.8, "mean_absolute_difference_in_changes_between_members_as_percent_of_their_mean_size": 7.7}}}]}